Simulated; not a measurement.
{"series": "On ScF₃(100) at its fivefold site, one Sc atom takes one THF after another", "what_changes": "their number", "about": "These values are gathered from the members' own records, and the series may have further members that aren't given here. A pair of members is compared in the methods that have both. The methods disagree on it if two put it in opposite orders, each by more than any stated margin, and it's otherwise too close to tell if one is within that margin. Signs are counted likewise. A percentage is null where the mean size is within the margin. Agreement between methods doesn't show that they're right.", "quantities": [{"quantity": "the energy to take up the last ligand, in eV", "methods_and_checks": ["A model of a step in thermal atomic layer etching. Materials and reagents are varied systematically, so this pair needn't be a known or workable etch. Each value is the energy of its equation's right side less the left, so a large positive one is a very unfavourable step. What isn't in square brackets is a gas. Each gas is the one written molecule, though some would condense or form dimers, as those of Al and Ga do strongly. Plane-wave PAW DFT, with no zero-point terms. Learned potentials proposed the structures, r²SCAN+rVV10 converged them, and any other method is a single point on those. RPBE has no dispersion term, so can put a state that dispersion binds, as it does a large adsorbed molecule, far too high. This sort of step hasn't been checked against measurements on surfaces. With two or more ligands on the atom, one search alone can miss a far lower form. "], "members": [{"member": "1", "note": "[surface] + THF → [Sc with 1 THF]. THF is tetrahydrofuran. Its own record lists a doubt.", "r²SCAN+rVV10": -1.84, "HSE06-D3(BJ)": -1.78, "rev-vdW-DF2": -1.62, "RPBE": -0.82, "ωB97M-V": -1.87}, {"member": "2", "note": "[Sc with 1 THF] + THF → [Sc with 2 THF]. With 2 THF, 1 of the surface's own F has gone to a new site, and that state's energy includes this, on which the methods can differ much. THF is tetrahydrofuran. By a learned potential, the surface with 2 THF on its Sc atom is metastable by about 1.8 eV. Its own record lists a doubt.", "r²SCAN+rVV10": -0.13, "HSE06-D3(BJ)": 0.23, "rev-vdW-DF2": 0.17, "RPBE": 1.68, "ωB97M-V": -0.09}], "agreement": {"margin": 0.03, "all methods but RPBE": {"on_each_member's_sign": {"agree": 1, "disagree": 1}, "on_each_pair's_order": {"agree": 1, "disagree": 0}}, "all methods": {"on_each_member's_sign": {"agree": 1, "disagree": 1}, "on_each_pair's_order": {"agree": 1, "disagree": 0}}, "HSE06-D3(BJ) against r²SCAN+rVV10": {"on_each_member's_sign": {"agree": 1, "disagree": 1}, "on_each_pair's_order": {"agree": 1, "disagree": 0}, "mean_difference": 0.21, "mean_absolute_difference_as_percent_of_the_mean_size": 21.3, "mean_absolute_difference_in_changes_between_members_as_percent_of_their_mean_size": 17.5}, "rev-vdW-DF2 against r²SCAN+rVV10": {"on_each_member's_sign": {"agree": 1, "disagree": 1}, "on_each_pair's_order": {"agree": 1, "disagree": 0}, "mean_difference": 0.26, "mean_absolute_difference_as_percent_of_the_mean_size": 26.4, "mean_absolute_difference_in_changes_between_members_as_percent_of_their_mean_size": 4.7}, "ωB97M-V against r²SCAN+rVV10": {"on_each_member's_sign": {"agree": 2, "disagree": 0}, "on_each_pair's_order": {"agree": 1, "disagree": 0}, "mean_difference": 0.005, "mean_absolute_difference_as_percent_of_the_mean_size": 3.6, "mean_absolute_difference_in_changes_between_members_as_percent_of_their_mean_size": 4.1}, "RPBE against r²SCAN+rVV10": {"on_each_member's_sign": {"agree": 1, "disagree": 1}, "on_each_pair's_order": {"agree": 1, "disagree": 0}, "mean_difference": 1.42, "mean_absolute_difference_as_percent_of_the_mean_size": 143.7, "mean_absolute_difference_in_changes_between_members_as_percent_of_their_mean_size": 46.2}}}, {"quantity": "the energy for the atom to leave with its ligands, in eV", "methods_and_checks": ["A model of a step in thermal atomic layer etching. Materials and reagents are varied systematically, so this pair needn't be a known or workable etch. Each value is the energy of its equation's right side less the left, so a large positive one is a very unfavourable step. What isn't in square brackets is a gas. Each gas is the one written molecule, though some would condense or form dimers, as those of Al and Ga do strongly. Plane-wave PAW DFT, with no zero-point terms. Learned potentials proposed the structures, r²SCAN+rVV10 converged them, and any other method is a single point on those. RPBE has no dispersion term, so can put a state that dispersion binds, as it does a large adsorbed molecule, far too high. This sort of step hasn't been checked against measurements on surfaces. With two or more ligands on the atom, one search alone can miss a far lower form. "], "members": [{"member": "1", "note": "[Sc with 1 THF] → [vacancy] + ScF₃(THF). In r²SCAN+rVV10 the vacancy can heal by 0.5 eV. Its own record lists a doubt.", "r²SCAN+rVV10": 5.35, "HSE06-D3(BJ)": 5.84, "rev-vdW-DF2": 4.98, "RPBE": 4.29, "ωB97M-V": 5.44}, {"member": "2", "note": "[Sc with 2 THF] → [vacancy] + ScF₃(THF)₂. With 2 THF, 1 of the surface's own F has gone to a new site, and that state's energy includes this, on which the methods can differ much. By a learned potential, the surface with 2 THF on its Sc atom is metastable by about 1.8 eV. In r²SCAN+rVV10 the vacancy can heal by 0.5 eV. Its own record lists a doubt.", "r²SCAN+rVV10": 4.46, "HSE06-D3(BJ)": 4.72, "rev-vdW-DF2": 3.95, "RPBE": 2.23, "ωB97M-V": 4.52}], "agreement": {"margin": 0.03, "all methods but RPBE": {"on_each_member's_sign": {"agree": 2, "disagree": 0}, "on_each_pair's_order": {"agree": 1, "disagree": 0}}, "all methods": {"on_each_member's_sign": {"agree": 2, "disagree": 0}, "on_each_pair's_order": {"agree": 1, "disagree": 0}}, "HSE06-D3(BJ) against r²SCAN+rVV10": {"on_each_member's_sign": {"agree": 2, "disagree": 0}, "on_each_pair's_order": {"agree": 1, "disagree": 0}, "mean_difference": 0.375, "mean_absolute_difference_as_percent_of_the_mean_size": 7.6, "mean_absolute_difference_in_changes_between_members_as_percent_of_their_mean_size": 25.8}, "rev-vdW-DF2 against r²SCAN+rVV10": {"on_each_member's_sign": {"agree": 2, "disagree": 0}, "on_each_pair's_order": {"agree": 1, "disagree": 0}, "mean_difference": -0.44, "mean_absolute_difference_as_percent_of_the_mean_size": 9.0, "mean_absolute_difference_in_changes_between_members_as_percent_of_their_mean_size": 15.7}, "ωB97M-V against r²SCAN+rVV10": {"on_each_member's_sign": {"agree": 2, "disagree": 0}, "on_each_pair's_order": {"agree": 1, "disagree": 0}, "mean_difference": 0.075, "mean_absolute_difference_as_percent_of_the_mean_size": 1.5, "mean_absolute_difference_in_changes_between_members_as_percent_of_their_mean_size": 3.4}, "RPBE against r²SCAN+rVV10": {"on_each_member's_sign": {"agree": 2, "disagree": 0}, "on_each_pair's_order": {"agree": 1, "disagree": 0}, "mean_difference": -1.64, "mean_absolute_difference_as_percent_of_the_mean_size": 33.5, "mean_absolute_difference_in_changes_between_members_as_percent_of_their_mean_size": 131.5}}}, {"quantity": "the energy of the whole removal from this site, in eV", "methods_and_checks": ["A model of a step in thermal atomic layer etching. Materials and reagents are varied systematically, so this pair needn't be a known or workable etch. Each value is the energy of its equation's right side less the left, so a large positive one is a very unfavourable step. What isn't in square brackets is a gas. Each gas is the one written molecule, though some would condense or form dimers, as those of Al and Ga do strongly. Plane-wave PAW DFT, with no zero-point terms. Learned potentials proposed the structures, r²SCAN+rVV10 converged them, and any other method is a single point on those. RPBE has no dispersion term, so can put a state that dispersion binds, as it does a large adsorbed molecule, far too high. This sort of step hasn't been checked against measurements on surfaces. With two or more ligands on the atom, one search alone can miss a far lower form. "], "members": [{"member": "1", "note": "[surface] + THF → [vacancy] + ScF₃(THF). In r²SCAN+rVV10 the vacancy can heal by 0.5 eV. Its own record lists a doubt.", "r²SCAN+rVV10": 3.51, "HSE06-D3(BJ)": 4.06, "rev-vdW-DF2": 3.36, "RPBE": 3.47, "ωB97M-V": 3.57}, {"member": "2", "note": "[surface] + 2 THF → [vacancy] + ScF₃(THF)₂. In r²SCAN+rVV10 the vacancy can heal by 0.5 eV. Its own record lists a doubt.", "r²SCAN+rVV10": 2.49, "HSE06-D3(BJ)": 3.18, "rev-vdW-DF2": 2.5, "RPBE": 3.09, "ωB97M-V": 2.57}], "agreement": {"margin": 0.03, "all methods but RPBE": {"on_each_member's_sign": {"agree": 2, "disagree": 0}, "on_each_pair's_order": {"agree": 1, "disagree": 0}}, "all methods": {"on_each_member's_sign": {"agree": 2, "disagree": 0}, "on_each_pair's_order": {"agree": 1, "disagree": 0}}, "HSE06-D3(BJ) against r²SCAN+rVV10": {"on_each_member's_sign": {"agree": 2, "disagree": 0}, "on_each_pair's_order": {"agree": 1, "disagree": 0}, "mean_difference": 0.62, "mean_absolute_difference_as_percent_of_the_mean_size": 20.7, "mean_absolute_difference_in_changes_between_members_as_percent_of_their_mean_size": 13.7}, "rev-vdW-DF2 against r²SCAN+rVV10": {"on_each_member's_sign": {"agree": 2, "disagree": 0}, "on_each_pair's_order": {"agree": 1, "disagree": 0}, "mean_difference": -0.07, "mean_absolute_difference_as_percent_of_the_mean_size": 2.7, "mean_absolute_difference_in_changes_between_members_as_percent_of_their_mean_size": 15.7}, "ωB97M-V against r²SCAN+rVV10": {"on_each_member's_sign": {"agree": 2, "disagree": 0}, "on_each_pair's_order": {"agree": 1, "disagree": 0}, "mean_difference": 0.07, "mean_absolute_difference_as_percent_of_the_mean_size": 2.3, "mean_absolute_difference_in_changes_between_members_as_percent_of_their_mean_size": 2.0}, "RPBE against r²SCAN+rVV10": {"on_each_member's_sign": {"agree": 2, "disagree": 0}, "on_each_pair's_order": {"agree": 1, "disagree": 0}, "mean_difference": 0.28, "mean_absolute_difference_as_percent_of_the_mean_size": 10.7, "mean_absolute_difference_in_changes_between_members_as_percent_of_their_mean_size": 62.7}}}, {"quantity": "the energy of the whole removal from the bulk crystal, in eV", "methods_and_checks": ["A model of a step in thermal atomic layer etching. Materials and reagents are varied systematically, so this pair needn't be a known or workable etch. Each value is the energy of its equation's right side less the left, so a large positive one is a very unfavourable step. What isn't in square brackets is a gas. Each gas is the one written molecule, though some would condense or form dimers, as those of Al and Ga do strongly. Plane-wave PAW DFT, with no zero-point terms. Learned potentials proposed the structures, r²SCAN+rVV10 converged them, and any other method is a single point on those. RPBE has no dispersion term, so can put a state that dispersion binds, as it does a large adsorbed molecule, far too high. This sort of step hasn't been checked against measurements on surfaces. With two or more ligands on the atom, one search alone can miss a far lower form. "], "members": [{"member": "1", "note": "[Sc's share of the crystal] + THF → ScF₃(THF). Its own record lists a doubt.", "r²SCAN+rVV10": 2.23, "HSE06-D3(BJ)": 2.23, "rev-vdW-DF2": 1.85, "RPBE": 1.38, "ωB97M-V": 2.27}, {"member": "2", "note": "[Sc's share of the crystal] + 2 THF → ScF₃(THF)₂. Its own record lists a doubt.", "r²SCAN+rVV10": 1.21, "HSE06-D3(BJ)": 1.35, "rev-vdW-DF2": 0.99, "RPBE": 1.0, "ωB97M-V": 1.26}], "agreement": {"margin": 0.03, "all methods but RPBE": {"on_each_member's_sign": {"agree": 2, "disagree": 0}, "on_each_pair's_order": {"agree": 1, "disagree": 0}}, "all methods": {"on_each_member's_sign": {"agree": 2, "disagree": 0}, "on_each_pair's_order": {"agree": 1, "disagree": 0}}, "HSE06-D3(BJ) against r²SCAN+rVV10": {"on_each_member's_sign": {"agree": 2, "disagree": 0}, "on_each_pair's_order": {"agree": 1, "disagree": 0}, "mean_difference": 0.07, "mean_absolute_difference_as_percent_of_the_mean_size": 4.1, "mean_absolute_difference_in_changes_between_members_as_percent_of_their_mean_size": 13.7}, "rev-vdW-DF2 against r²SCAN+rVV10": {"on_each_member's_sign": {"agree": 2, "disagree": 0}, "on_each_pair's_order": {"agree": 1, "disagree": 0}, "mean_difference": -0.3, "mean_absolute_difference_as_percent_of_the_mean_size": 17.4, "mean_absolute_difference_in_changes_between_members_as_percent_of_their_mean_size": 15.7}, "ωB97M-V against r²SCAN+rVV10": {"on_each_member's_sign": {"agree": 2, "disagree": 0}, "on_each_pair's_order": {"agree": 1, "disagree": 0}, "mean_difference": 0.045, "mean_absolute_difference_as_percent_of_the_mean_size": 2.6, "mean_absolute_difference_in_changes_between_members_as_percent_of_their_mean_size": 1.0}, "RPBE against r²SCAN+rVV10": {"on_each_member's_sign": {"agree": 2, "disagree": 0}, "on_each_pair's_order": {"agree": 1, "disagree": 0}, "mean_difference": -0.53, "mean_absolute_difference_as_percent_of_the_mean_size": 30.8, "mean_absolute_difference_in_changes_between_members_as_percent_of_their_mean_size": 62.7}}}]}